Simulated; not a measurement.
{"material": "P6₃/mmc La(0001) on R3c LiNbO₃(11-20)", "family": "metals on semiconductors and insulators", "design": {"substrate": "LiNbO3", "film": "La", "fit": 1}, "method": "One abrupt interface between two stoichiometric slabs in vacuum, at 0 K, with the film strained to the substrate. Indices are on the axes of each space group's standard setting. Each crystal was relaxed beforehand in r²SCAN+rVV10 in VASP. The learned potential PET-MAD ranked its faces and endings, and with D3 chose the arrangement, and but for magnetic metals and some other magnets set the film's thinning and inner displacements and each slab's far face, which DFT holds as they are. r²SCAN+rVV10 in our DFT code (PAW, 480 eV, dipole correction) relaxed up to 6 Å on each side of the interface, and the same atoms of each slab alone, for up to three pairs of endings. The values are those of the pair with the highest work of separation less the cost of its two cuts, which is the potential's less what the bare slabs gain in DFT. Band edges are those of the unstrained bulk crystals in HSE06, plus any spin–orbit shift from r²SCAN in VASP, lined up by the atoms' potentials in each slab's middle, and followed to the interface along any field there.", "check_against_measurements": {"summary": "The barriers were compared with published measurements on 249 pairs, whatever face was measured and with a pair's two barriers related by its measured gap, and were 0.45 eV off for electrons and 0.53 for holes (root mean square), with the largest misses on wide gaps. Their differences between two substrates under one metal beat predicting none, though for electrons only narrowly without the gaps of over 5 eV, but those between two metals on one substrate didn't: they were 0.44 eV off against 0.38, though 70% of those measured at 0.2 eV or more had the right sign. The works were compared with those of 62 pairs, mostly from liquid drops on ceramics or glass and then raised by 28% (the median by which the solid metals' calculated surface energies exceed their liquids' measured surface tensions), and were 0.76 J/m² too high on average, most of all on nitrides, SiC and diamond, and their differences were worse than predicting none (1.04 against 0.54 J/m²). The dipole is unchecked. Where two metals' barriers were calculated to differ by 0.65 eV or more, the measured difference was typically a third of that, so a ranking of metals is the calculation's, and may not hold in real contacts. The 25 electron barriers that were calculated at 0.6 eV or less, with 1.5 eV or more for holes, were 0.5 eV too low on average. About a fifth of the library was added after this comparison: most of its magnets, ordered alloys and semimetals, every crystal of over 24 atoms, and those with Pr, Nd or a noble gas. Eleven electron barriers with those metals, seven of them Cr's, were then 0.77 eV off, or 0.43 without Cr on BN, which was 2.2 eV too low. Three more were stopped unfinished.", "properties": {"electron barrier": {"bar": "missed, with an error in a change of substrate of 0.63 eV, against a bar of 0.40 and 1.31 for predicting no change", "least_change_taken_as_resolved": "0.65 eV"}, "hole barrier": {"bar": "missed, with an error in a change of substrate of 0.80 eV, against a bar of 0.40 and 1.71 for predicting no change", "least_change_taken_as_resolved": "0.8 eV"}}, "failed": {"a barrier's change between two metals on one substrate": "an error of 0.44 eV, against a bar of 0.40 and 0.38 for predicting no change", "work of separation": "an error in a change of 1.04 J/m², against a bar of 0.45 and 0.54 for predicting no change"}}, "known_limit": "Against measurements of liquid metals on crystals with a gap, this method's works of separation did worse than predicting no change. They are those of ideal, clean faces, and can be many times the measured ones, above all on diamond, SiC and nitrides. Our DFT code often warns that a k-mesh, which is shifted off Γ, lacks the crystal's symmetry. For 107 bulk crystals with that warning, the HSE06 gaps were within 0.1 eV of VASP's. Its effect on the slabs is untested.", "warnings": ["Nothing tests how far the two crystals would react in time, or whether this interface could be grown. Other faces, endings or oxygen contents can give very different values."], "caution": "Some of these results are doubtful; see the notes after them.", "substrate": {"formula": "LiNbO3", "space_group": "R3c", "lattice_lengths_A": [5.112, 5.112, 13.817], "face": "(11-20)", "cells_in_the_ending": 1, "outer_planes_before_relaxing": "O, O at 0.7 Å, O at 1.0 Å, Li₂Nb₂ at 1.7 Å (the cut goes through a plane of O₃, and leaves it partly filled, with O)", "on_the_relaxed_bare_face": "each element's outermost atom lies at a depth of 0.0 Å for O, 1.3 Å for Nb and 1.6 Å for Li", "hse06_gap_eV": 5.04, "r2scan_rvv10_gap_without_spin_orbit_coupling_eV": 4.02, "spin_orbit_coupling_included": true, "bare_ionisation_energy_eV": 9.15, "bare_electron_affinity_eV": 4.11}, "film": {"formula": "La", "space_group": "P6_3/mmc", "lattice_lengths_A": [3.75, 3.75, 11.956], "face": "(0001)", "cells_in_the_ending": 1, "outer_planes_before_relaxing": "La, La at 3.0 Å", "note": "The lattice lengths are the unstrained crystal's, and the bare levels the strained film's.", "bare_work_function_eV": 3.34}, "fit": "10 cells of La(0001) on 3 of LiNbO₃(11-20), with [11-20] along [2-201], in 122.3 Å² and 280 atoms; the film is strained by +1.4% and −0.9% in the plane and −0.2% along its normal", "values": {"electron_barrier_eV": 0.44, "hole_barrier_eV": 4.6, "work_of_separation_J_per_m2": 2.12, "shortest_distance_across_A": 2.29, "interface_dipole_eV": -1.21}, "standard_errors": {}, "definitions": {"electron_barrier_eV": "The substrate's conduction edge less the Fermi level.", "hole_barrier_eV": "The Fermi level less the substrate's valence edge.", "work_of_separation_J_per_m2": "The energy to part the interface into two relaxed slabs, with the film still strained.", "shortest_distance_across_A": "The shortest distance between an atom of the substrate and one of the film.", "interface_dipole_eV": "How far joining raises the film's levels against the substrate's, from where a common vacuum level puts them."}, "search": ["the learned potential PET-MAD, with D3's dispersion, relaxed 32 placings of 2 pairs of endings, and has a work of separation of 2.06 J/m² for this one", "LiNbO₃ ends, before relaxing and in one cell of its face, in O, O at 0.7 Å, O at 1.0 Å, Li₂Nb₂ at 1.7 Å (the cut goes through a plane of O₃, and leaves it partly filled, with O)", "La ends, before relaxing and in one cell of its face, in La, La at 3.0 Å"], "other_endings": ["in the same DFT with LiNbO₃ ending in O₂, O at 0.3 Å, Li₂Nb₂ at 1.0 Å, O₂ at 1.8 Å, which ranks 0.11 J/m² behind: electron barrier 0.42 eV, hole barrier 4.61 eV, dipole −0.81 eV and work of separation 2.13 J/m², with a bare ionisation energy of 8.77 eV for LiNbO₃ and La–O nearest across (its joined cell's furthest atom, of O, moved 1.92 Å; less sure, for a rearranged joined cell, a rearranged bare slab and the start of a reaction or of mixing)"], "bonding": "shortest distance across 2.29 Å (La–O, the film's atom first); contacts within 1.17 times their covalent radii and 0.7 Å of both atoms' shortest: La–O 22.9 per nm² at 2.29–2.99 Å, La–Li 0.8 per nm² at 2.98 Å, La–Nb 0.8 per nm² at 3.08 Å", "structure": {"cell_A": [[0.692, 7.455, 0.0], [-16.411, 0.0, 0.0], [0.0, 0.0, 44.8]], "symbols": "O O O Li Li Nb Nb O O O O O O Li Li Nb Nb O O O O O O Li Li Nb Nb O O O O O O Li Li Nb Nb O O O O O O Li Li Nb Nb O O O O O O Li Li Nb Nb O O O O O O Li Li Nb Nb O O O O O O Li Li Nb Nb O O O O O O Li Li Nb Nb O O O O O O Li Li Nb Nb O O O O O O Li Li Nb Nb O O O O O O Li Li Nb Nb O O O O O O Li Li Nb Nb O O O O O O Li Li Nb Nb O O O O O O Li Li Nb Nb O O O O O O Li Li Nb Nb O O O O O O Li Li Nb Nb O O O O O O Li Li Nb Nb O O O O O O Li Li Nb Nb O O O O O O Li Li Nb Nb O O O O O O Li Li Nb Nb O O O O O O Li Li Nb Nb O O O O O O Li Li Nb Nb O O O O O O Li Li Nb Nb O O O La La La La La La La La La La La La La La La La La La La La La La La La La La La La La La La La La La La La La La La La", "substrate_atoms": 240, "positions_from_the_learned_potential_A": [[-6.31, 2.17, 6.89], [-6.13, 6.32, 7.55], [-9.76, 4.06, 7.78], [-7.95, 3.81, 8.64], [-7.47, 7.31, 8.52], [-10.64, 2.28, 8.18], [-10.14, 5.88, 8.42], [-10.07, 0.36, 8.38], [-8.12, 5.6, 9.37], [-6.38, 2.82, 9.5], [-9.08, 2.66, 9.95], [-5.37, 5.58, 10.12], [-7.5, 0.35, 10.34], [-10.35, 7.44, 11.18], [-10.58, 3.65, 10.97], [-7.33, 5.85, 11.03], [-7.69, 2.11, 11.02], [-7.25, 4.09, 11.67], [-5.74, 1.8, 11.93], [-8.78, 6.52, 12.01], [-6.03, 6.5, 12.59], [-8.49, 1.79, 12.68], [-9.96, 4.07, 12.92], [-7.86, 3.73, 13.58], [-8.2, 0.0, 13.58], [-10.39, 2.1, 13.58], [-10.05, 5.83, 13.58], [-10.31, 0.35, 14.25], [-8.15, 5.52, 14.49], [-6.38, 2.76, 14.57], [-9.12, 2.76, 15.15], [-5.41, 5.52, 15.24], [-7.57, 0.35, 15.48], [-10.94, 0.0, 16.14], [-10.59, 3.73, 16.14], [-7.31, 5.83, 16.14], [-7.66, 2.1, 16.14], [-7.22, 4.07, 16.8], [-5.76, 1.79, 17.04], [-8.77, 6.49, 17.13], [-6.03, 6.49, 17.71], [-8.5, 1.79, 17.79], [-9.96, 4.07, 18.03], [-7.86, 3.73, 18.7], [-8.2, 0.0, 18.7], [-10.39, 2.1, 18.7], [-10.05, 5.83, 18.7], [-10.31, 0.35, 19.36], [-8.15, 5.52, 19.6], [-6.38, 2.76, 19.69], [-9.12, 2.76, 20.26], [-5.41, 5.52, 20.35], [-7.57, 0.35, 20.59], [-10.94, 0.0, 21.25], [-10.59, 3.73, 21.25], [-7.31, 5.83, 21.25], [-7.66, 2.1, 21.25], [-7.22, 4.07, 21.92], [-5.75, 1.72, 22.11], [-8.77, 6.52, 22.29], [-6.06, 6.45, 22.95], [-8.45, 1.86, 22.99], [-9.96, 4.12, 23.26], [-7.99, 3.77, 23.71], [-8.28, 0.03, 23.77], [-10.33, 2.19, 23.8], [-10.02, 5.97, 23.8], [-10.2, 0.39, 24.5], [-8.11, 5.47, 24.74], [-6.19, 2.12, 25.11], [-9.08, 2.8, 25.55], [-5.26, 5.64, 25.72], [-7.79, 0.16, 26.38], [-10.94, 0.14, 26.2], [-10.5, 3.96, 26.13], [-7.24, 5.66, 26.37], [-7.64, 2.13, 26.54], [-6.57, 3.91, 27.06], [-8.52, 5.56, 27.87], [-6.5, 1.62, 28.31], [-0.84, 2.17, 6.89], [-0.66, 6.32, 7.55], [-4.29, 4.06, 7.78], [-2.48, 3.81, 8.64], [-2.0, 7.31, 8.52], [-5.17, 2.28, 8.18], [-4.67, 5.88, 8.42], [-4.6, 0.36, 8.38], [-2.64, 5.6, 9.37], [-0.91, 2.82, 9.5], [-3.61, 2.66, 9.95], [0.1, 5.58, 10.12], [-2.03, 0.35, 10.34], [-4.88, 7.44, 11.18], [-5.11, 3.65, 10.97], [-1.86, 5.85, 11.03], [-2.22, 2.11, 11.02], [-1.78, 4.09, 11.67], [-0.27, 1.8, 11.93], [-3.31, 6.52, 12.01], [-0.56, 6.5, 12.59], [-3.02, 1.79, 12.68], [-4.49, 4.07, 12.92], [-2.39, 3.73, 13.58], [-2.73, 0.0, 13.58], [-4.92, 2.1, 13.58], [-4.58, 5.83, 13.58], [-4.84, 0.35, 14.25], [-2.68, 5.52, 14.49], [-0.91, 2.76, 14.57], [-3.65, 2.76, 15.15], [0.06, 5.52, 15.24], [-2.1, 0.35, 15.48], [-5.47, 0.0, 16.14], [-5.12, 3.73, 16.14], [-1.84, 5.83, 16.14], [-2.19, 2.1, 16.14], [-1.75, 4.07, 16.8], [-0.29, 1.79, 17.04], [-3.3, 6.49, 17.13], [-0.56, 6.49, 17.71], [-3.03, 1.79, 17.79], [-4.49, 4.07, 18.03], [-2.39, 3.73, 18.7], [-2.73, 0.0, 18.7], [-4.92, 2.1, 18.7], [-4.58, 5.83, 18.7], [-4.84, 0.35, 19.36], [-2.68, 5.52, 19.6], [-0.91, 2.76, 19.69], [-3.65, 2.76, 20.26], [0.06, 5.52, 20.35], [-2.1, 0.35, 20.59], [-5.47, 0.0, 21.25], [-5.12, 3.73, 21.25], [-1.84, 5.83, 21.25], [-2.19, 2.1, 21.25], [-1.75, 4.07, 21.92], [-0.34, 1.78, 22.27], [-3.4, 6.32, 22.24], [-0.62, 6.52, 22.9], [-2.98, 1.86, 23.03], [-4.64, 3.9, 23.65], [-2.16, 3.67, 23.75], [-2.52, 0.24, 23.91], [-4.88, 1.93, 23.69], [-4.52, 5.87, 23.83], [-4.5, 0.18, 24.49], [-2.63, 5.27, 24.76], [-0.87, 2.77, 25.06], [-3.85, 2.77, 26.86], [0.11, 5.57, 25.55], [-1.87, 0.37, 25.87], [-5.41, 0.02, 26.14], [-5.2, 3.65, 25.69], [-1.76, 5.97, 26.2], [-2.02, 2.22, 26.6], [-1.7, 4.47, 27.46], [-3.22, 6.81, 27.34], [-2.03, 1.21, 28.35], [-11.78, 2.17, 6.89], [-11.6, 6.32, 7.55], [-15.23, 4.06, 7.78], [-13.42, 3.81, 8.64], [-12.94, 7.31, 8.52], [-16.11, 2.28, 8.18], [-15.62, 5.88, 8.42], [-15.54, 0.36, 8.38], [-13.59, 5.6, 9.37], [-11.85, 2.82, 9.5], [-14.55, 2.66, 9.95], [-10.84, 5.58, 10.12], [-12.97, 0.35, 10.34], [0.59, 7.44, 11.18], [-16.05, 3.65, 10.97], [-12.8, 5.85, 11.03], [-13.16, 2.11, 11.02], [-12.72, 4.09, 11.67], [-11.21, 1.8, 11.93], [-14.25, 6.52, 12.01], [-11.5, 6.5, 12.59], [-13.96, 1.79, 12.68], [-15.43, 4.07, 12.92], [-13.33, 3.73, 13.58], [-13.67, 0.0, 13.58], [-15.86, 2.1, 13.58], [-15.52, 5.83, 13.58], [-15.78, 0.35, 14.25], [-13.62, 5.52, 14.49], [-11.85, 2.76, 14.57], [-14.59, 2.76, 15.15], [-10.88, 5.52, 15.24], [-13.04, 0.35, 15.48], [-16.41, 0.0, 16.14], [-16.06, 3.73, 16.14], [-12.78, 5.83, 16.14], [-13.13, 2.1, 16.14], [-12.69, 4.07, 16.8], [-11.23, 1.79, 17.04], [-14.24, 6.49, 17.13], [-11.5, 6.49, 17.71], [-13.97, 1.79, 17.79], [-15.43, 4.07, 18.03], [-13.33, 3.73, 18.7], [-13.67, 0.0, 18.7], [-15.86, 2.1, 18.7], [-15.52, 5.83, 18.7], [-15.78, 0.35, 19.36], [-13.62, 5.52, 19.6], [-11.85, 2.76, 19.69], [-14.59, 2.76, 20.26], [-10.88, 5.52, 20.35], [-13.04, 0.35, 20.59], [-16.41, 0.0, 21.25], [-16.06, 3.73, 21.25], [-12.78, 5.83, 21.25], [-13.13, 2.1, 21.25], [-12.69, 4.07, 21.92], [-11.24, 1.8, 22.23], [-14.27, 6.51, 22.28], [-11.53, 6.52, 22.87], [-13.97, 1.83, 22.96], [-15.48, 4.09, 23.23], [-13.31, 3.74, 23.79], [-13.76, 0.03, 23.72], [-15.8, 2.14, 23.85], [-15.49, 5.91, 23.77], [-15.71, 0.35, 24.53], [-13.56, 5.56, 24.75], [-11.75, 2.8, 24.97], [-14.58, 2.82, 25.44], [-10.76, 5.78, 25.59], [-12.99, 0.5, 26.16], [-15.56, 7.23, 26.27], [-15.99, 3.82, 26.2], [-12.7, 6.03, 26.33], [-13.05, 2.49, 26.48], [-12.19, 4.3, 27.22], [-14.25, 6.37, 27.5], [-12.92, 2.12, 28.42], [-2.93, 0.34, 37.91], [-0.75, 0.09, 35.15], [-15.58, 5.4, 32.04], [-14.29, 0.44, 29.21], [-6.01, 2.57, 37.91], [-3.83, 2.32, 35.15], [-2.9, 0.24, 32.45], [-0.9, 3.05, 29.41], [-2.59, 4.07, 37.91], [-0.41, 3.81, 35.15], [-15.95, 1.7, 32.15], [-13.89, 4.3, 29.08], [-5.66, 6.3, 37.91], [-3.48, 6.05, 35.15], [-2.75, 4.04, 31.99], [-0.66, 6.81, 29.69], [-9.43, 1.08, 37.91], [-7.25, 0.83, 35.15], [-5.54, 5.96, 31.88], [-4.36, 1.2, 28.94], [-12.5, 3.32, 37.91], [-10.32, 3.07, 35.15], [-9.35, 0.83, 32.16], [-7.5, 3.69, 29.3], [-9.08, 4.81, 37.91], [-6.9, 4.56, 35.15], [-6.0, 2.23, 32.53], [-4.17, 4.85, 28.1], [-12.16, 7.05, 37.91], [-9.97, 6.8, 35.15], [-9.04, 4.59, 32.22], [-8.08, 0.03, 29.04], [-15.92, 1.83, 37.91], [-13.74, 1.58, 35.15], [-12.03, 6.83, 32.2], [-10.89, 1.96, 29.65], [-15.58, 5.56, 37.91], [-13.4, 5.31, 35.15], [-12.44, 3.13, 32.38], [-10.5, 5.6, 29.2]], "relaxed_positions_A": [[-6.31, 2.17, 6.89], [-6.13, 6.32, 7.55], [-9.76, 4.06, 7.78], [-7.95, 3.81, 8.64], [-7.47, 7.31, 8.52], [-10.64, 2.28, 8.18], [-10.14, 5.88, 8.42], [-10.07, 0.36, 8.38], [-8.12, 5.6, 9.37], [-6.38, 2.82, 9.5], [-9.08, 2.66, 9.95], [-5.37, 5.58, 10.12], [-7.5, 0.35, 10.34], [-10.35, 7.44, 11.18], [-10.58, 3.65, 10.97], [-7.33, 5.85, 11.03], [-7.69, 2.11, 11.02], [-7.25, 4.09, 11.67], [-5.74, 1.8, 11.93], [-8.78, 6.52, 12.01], [-6.03, 6.5, 12.59], [-8.49, 1.79, 12.68], [-9.96, 4.07, 12.92], [-7.86, 3.73, 13.58], [-8.2, 0.0, 13.58], [-10.39, 2.1, 13.58], [-10.05, 5.83, 13.58], [-10.31, 0.35, 14.25], [-8.15, 5.52, 14.49], [-6.38, 2.76, 14.57], [-9.12, 2.76, 15.15], [-5.41, 5.52, 15.24], [-7.57, 0.35, 15.48], [-10.94, 0.0, 16.14], [-10.59, 3.73, 16.14], [-7.31, 5.83, 16.14], [-7.66, 2.1, 16.14], [-7.22, 4.07, 16.8], [-5.76, 1.79, 17.04], [-8.77, 6.49, 17.13], [-6.03, 6.49, 17.71], [-8.5, 1.79, 17.79], [-9.96, 4.07, 18.03], [-7.86, 3.73, 18.7], [-8.2, 0.0, 18.7], [-10.39, 2.1, 18.7], [-10.05, 5.83, 18.7], [-10.31, 0.35, 19.36], [-8.15, 5.52, 19.6], [-6.38, 2.76, 19.69], [-9.12, 2.76, 20.26], [-5.41, 5.52, 20.35], [-7.57, 0.35, 20.59], [-10.94, 0.0, 21.25], [-10.59, 3.73, 21.25], [-7.31, 5.83, 21.25], [-7.66, 2.1, 21.25], [-7.22, 4.07, 21.92], [-5.76, 1.71, 22.12], [-8.78, 6.5, 22.25], [-6.05, 6.45, 22.92], [-8.46, 1.84, 22.95], [-10.01, 4.14, 23.24], [-8.03, 3.8, 23.72], [-8.29, -0.0, 23.78], [-10.36, 2.22, 23.82], [-10.04, 5.98, 23.83], [-10.24, 0.39, 24.48], [-8.18, 5.51, 24.72], [-6.15, 2.03, 25.19], [-9.08, 2.83, 25.45], [-5.36, 5.67, 25.66], [-7.91, 0.16, 26.37], [-11.06, 0.21, 26.17], [-10.51, 3.94, 26.17], [-7.26, 5.67, 26.37], [-7.68, 2.12, 26.52], [-6.62, 3.93, 27.05], [-8.58, 5.55, 27.85], [-6.53, 1.6, 28.18], [-0.84, 2.17, 6.89], [-0.66, 6.32, 7.55], [-4.29, 4.06, 7.78], [-2.48, 3.81, 8.64], [-2.0, 7.31, 8.52], [-5.17, 2.28, 8.18], [-4.67, 5.88, 8.42], [-4.6, 0.36, 8.38], [-2.64, 5.6, 9.37], [-0.91, 2.82, 9.5], [-3.61, 2.66, 9.95], [0.1, 5.58, 10.12], [-2.03, 0.35, 10.34], [-4.88, 7.44, 11.18], [-5.11, 3.65, 10.97], [-1.86, 5.85, 11.03], [-2.22, 2.11, 11.02], [-1.78, 4.09, 11.67], [-0.27, 1.8, 11.93], [-3.31, 6.52, 12.01], [-0.56, 6.5, 12.59], [-3.02, 1.79, 12.68], [-4.49, 4.07, 12.92], [-2.39, 3.73, 13.58], [-2.73, 0.0, 13.58], [-4.92, 2.1, 13.58], [-4.58, 5.83, 13.58], [-4.84, 0.35, 14.25], [-2.68, 5.52, 14.49], [-0.91, 2.76, 14.57], [-3.65, 2.76, 15.15], [0.06, 5.52, 15.24], [-2.1, 0.35, 15.48], [-5.47, 0.0, 16.14], [-5.12, 3.73, 16.14], [-1.84, 5.83, 16.14], [-2.19, 2.1, 16.14], [-1.75, 4.07, 16.8], [-0.29, 1.79, 17.04], [-3.3, 6.49, 17.13], [-0.56, 6.49, 17.71], [-3.03, 1.79, 17.79], [-4.49, 4.07, 18.03], [-2.39, 3.73, 18.7], [-2.73, 0.0, 18.7], [-4.92, 2.1, 18.7], [-4.58, 5.83, 18.7], [-4.84, 0.35, 19.36], [-2.68, 5.52, 19.6], [-0.91, 2.76, 19.69], [-3.65, 2.76, 20.26], [0.06, 5.52, 20.35], [-2.1, 0.35, 20.59], [-5.47, 0.0, 21.25], [-5.12, 3.73, 21.25], [-1.84, 5.83, 21.25], [-2.19, 2.1, 21.25], [-1.75, 4.07, 21.92], [-0.36, 1.81, 22.25], [-3.43, 6.26, 22.19], [-0.63, 6.52, 22.87], [-3.01, 1.87, 22.99], [-4.72, 3.87, 23.65], [-2.16, 3.62, 23.75], [-2.36, 0.35, 23.94], [-4.89, 1.91, 23.72], [-4.51, 5.85, 23.84], [-4.43, 0.14, 24.49], [-2.72, 5.13, 24.76], [-0.91, 2.71, 25.06], [-3.76, 2.9, 26.93], [0.01, 5.52, 25.49], [-1.86, 0.33, 25.96], [-5.46, 0.07, 26.14], [-5.21, 3.66, 25.77], [-1.89, 5.97, 26.19], [-2.01, 2.18, 26.65], [-1.53, 4.72, 27.63], [-3.32, 6.85, 27.34], [-2.11, 1.15, 28.46], [-11.78, 2.17, 6.89], [-11.6, 6.32, 7.55], [-15.23, 4.06, 7.78], [-13.42, 3.81, 8.64], [-12.94, 7.31, 8.52], [-16.11, 2.28, 8.18], [-15.62, 5.88, 8.42], [-15.54, 0.36, 8.38], [-13.59, 5.6, 9.37], [-11.85, 2.82, 9.5], [-14.55, 2.66, 9.95], [-10.84, 5.58, 10.12], [-12.97, 0.35, 10.34], [0.59, 7.44, 11.18], [-16.05, 3.65, 10.97], [-12.8, 5.85, 11.03], [-13.16, 2.11, 11.02], [-12.72, 4.09, 11.67], [-11.21, 1.8, 11.93], [-14.25, 6.52, 12.01], [-11.5, 6.5, 12.59], [-13.96, 1.79, 12.68], [-15.43, 4.07, 12.92], [-13.33, 3.73, 13.58], [-13.67, 0.0, 13.58], [-15.86, 2.1, 13.58], [-15.52, 5.83, 13.58], [-15.78, 0.35, 14.25], [-13.62, 5.52, 14.49], [-11.85, 2.76, 14.57], [-14.59, 2.76, 15.15], [-10.88, 5.52, 15.24], [-13.04, 0.35, 15.48], [-16.41, 0.0, 16.14], [-16.06, 3.73, 16.14], [-12.78, 5.83, 16.14], [-13.13, 2.1, 16.14], [-12.69, 4.07, 16.8], [-11.23, 1.79, 17.04], [-14.24, 6.49, 17.13], [-11.5, 6.49, 17.71], [-13.97, 1.79, 17.79], [-15.43, 4.07, 18.03], [-13.33, 3.73, 18.7], [-13.67, 0.0, 18.7], [-15.86, 2.1, 18.7], [-15.52, 5.83, 18.7], [-15.78, 0.35, 19.36], [-13.62, 5.52, 19.6], [-11.85, 2.76, 19.69], [-14.59, 2.76, 20.26], [-10.88, 5.52, 20.35], [-13.04, 0.35, 20.59], [-16.41, 0.0, 21.25], [-16.06, 3.73, 21.25], [-12.78, 5.83, 21.25], [-13.13, 2.1, 21.25], [-12.69, 4.07, 21.92], [-11.24, 1.83, 22.2], [-14.27, 6.47, 22.26], [-11.55, 6.52, 22.84], [-14.0, 1.77, 22.89], [-15.49, 4.07, 23.16], [-13.34, 3.72, 23.82], [-13.81, -0.01, 23.64], [-15.81, 2.14, 23.89], [-15.53, 5.85, 23.8], [-15.73, 0.33, 24.5], [-13.66, 5.53, 24.78], [-11.81, 2.68, 24.98], [-14.56, 2.82, 25.33], [-10.88, 5.82, 25.58], [-13.13, 0.48, 26.45], [-15.62, 7.22, 26.23], [-15.94, 3.82, 26.25], [-12.78, 6.03, 26.39], [-13.1, 2.5, 26.54], [-12.23, 4.28, 27.2], [-14.45, 6.26, 27.53], [-12.85, 2.19, 28.51], [-0.2, 0.78, 38.12], [1.98, 0.52, 35.36], [-14.88, 6.17, 32.41], [-14.27, 0.48, 29.07], [-3.28, 3.01, 38.12], [-1.1, 2.76, 35.36], [-2.24, 0.95, 32.44], [-0.87, 2.98, 29.4], [0.14, 4.5, 38.12], [2.32, 4.25, 35.36], [-15.19, 2.44, 32.39], [-13.76, 4.36, 29.16], [-2.93, 6.74, 38.12], [-0.75, 6.49, 35.36], [-1.96, 4.78, 32.21], [-0.58, 6.56, 29.24], [-6.7, 1.52, 38.12], [-4.52, 1.27, 35.36], [-4.91, 6.81, 32.28], [-4.43, 1.16, 29.0], [-9.77, 3.76, 38.12], [-7.59, 3.51, 35.36], [-8.58, 1.7, 32.43], [-7.47, 3.73, 29.31], [-6.35, 5.25, 38.12], [-4.17, 5.0, 35.36], [-5.14, 3.13, 32.35], [-4.14, 4.87, 28.27], [-9.43, 7.49, 38.12], [-7.25, 7.23, 35.36], [-8.34, 5.52, 32.49], [-8.14, 0.06, 29.01], [-13.19, 2.27, 38.12], [-11.01, 2.02, 35.36], [-11.44, 7.61, 32.39], [-10.8, 1.97, 29.62], [-12.85, 5.99, 38.12], [-10.67, 5.74, 35.36], [-11.74, 3.98, 32.44], [-10.53, 5.59, 29.21]], "largest_force_eV_per_A": 0.13}, "notes_on_the_results": {"warnings": ["LiNbO₃'s bare levels, and so the dipole, are those of its partly filled plane, and may be far from a real surface's. So may the line-up, where the crystals hardly bond.", "The joined cell has rearranged, moving an atom of O in LiNbO₃ by 2.0 Å, and another search could end elsewhere.", "The crystals have begun to react or mix, and the values include that. These atoms have lost at least half of their shortest bonds to their own crystal, and are bonded to the other: 1 O of LiNbO₃ (from Li to La) and 1 O of LiNbO₃ (from Nb to La).", "Alone, the slab of La has rearranged, moving an atom of La by 2.0 Å. Its bare levels are that slab's, and the work is measured against it."]}, "run_times": ["structure search with the learned potential PET-MAD and D3 (280 atoms): 1,119 s on 16 vCPUs (Intel Xeon).", "r²SCAN+rVV10 potentials and edges of a bulk crystal in our DFT code (10 atoms): 6 s on 16 vCPUs (AMD EPYC).", "HSE06 band edges of a bulk crystal in our DFT code (10 atoms): 9 s on 16 vCPUs (AMD EPYC).", "r²SCAN+rVV10 relaxation of a slab in our DFT code, 7 runs (240 to 280 atoms): 182 to 3,812 s each on 16 vCPUs (AMD EPYC, Intel Xeon).", "r²SCAN+rVV10 single point of a slab in our DFT code, 2 runs (280 atoms): 351 to 379 s each on 60 vCPUs (Intel Xeon).", "r²SCAN+rVV10 single point of a slab in our DFT code, 2 runs (240 atoms): 246 to 269 s each on 16 vCPUs (AMD EPYC, Intel Xeon).", "r²SCAN+rVV10 relaxation of a slab in our DFT code (40 atoms): 450 s on 16 vCPUs (AMD EPYC).", "r²SCAN+rVV10 single point of a slab in our DFT code (40 atoms): 101 s on 16 vCPUs (AMD EPYC)."]}